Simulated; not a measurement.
{"formula": "V10Ge6N", "space_group": "P-31m", "property": "magnetic ground state among collinear orders", "method": {"name": "r²SCAN", "program": "dft", "known_error": "On metals of V to Ni other than oxides and halides in our tests, it told rightly whether a magnet has a net moment or is an antiferromagnet in 82 of 96, made strong magnets' net moments 14% too large on average, and gave moments to 13 of 22 that have no magnetic order. Its competing phases and elements may have used any of our builds. Put on one zero, their energies agreed within 0.13 meV per atom in nine of ten, but about one magnetic run in fifty ended in another state."}, "notes": ["The moments are spins alone, and a site's is that within a sphere whose radius is about 0.4 of its atom's shortest bond.", "A label such as V1 counts that element's sites, in the structure's order.", "Moments that are too large can reverse the polarisation's sign, as they do in iron.", "In our tests r²SCAN made most magnetic metals' net moments too large, a few by over half. A weak moment can be several times too large, and even a large one may not be real."], "caution": "Some of these results are doubtful; see the notes after them.", "values": {"magnetic_order": "ferrimagnetic", "kind_of_order_is_decided_in_this_method": false, "net_moment_μB_per_formula_unit": 0.65, "magnetisation_T": 0.034, "site_moments_μB": {"V1": 0.94, "V2": -0.93, "V3": [1.02, -0.85]}, "spin_polarisation_at_fermi_level_percent": -12, "list_of_orders": [{"order": "the ground state's order (spins opposed in all of the V1–V2 pairs at 2.44 Å, all of the V3–V3 pairs at 2.87 Å, none at 2.91 Å, half of the V2–V3 pairs at 3.13 Å and all of the V3–V3 pairs at 4.09 Å)", "energy_meV_per_magnetic_atom": -7.3}, {"order": "spins opposed in all of the V3–V3 pairs at 2.87 Å, none at 2.91 Å and all at 4.09 Å (0.5 to 0.8 μB on only 3/5 of the V)", "energy_meV_per_magnetic_atom": -4.2}, {"order": "spins opposed in 1/3 of the V3–V3 pairs at 2.87 Å, 2/3 at 2.91 Å and all at 4.09 Å (0.6 μB on only 3/5 of the V)", "energy_meV_per_magnetic_atom": -3.4}, {"order": "spins opposed in all of the V1–V2 pairs at 2.44 Å (0.6 μB on only 2/5 of the V)", "energy_meV_per_magnetic_atom": 0}]}, "structure": {"cell": {"a": 7.306, "c": 4.895}, "sites": [["V", "2c", "1/3", "2/3", 0], ["V", "2d", "1/3", "2/3", 0.5], ["V", "6k", 0.2308, 0, 0.2392], ["Ge", "6k", 0.4007, 0, 0.7453], ["N", "1a", 0, 0, 0]], "relaxed_in": "r²SCAN", "starting_structure": "a guess, made by putting other elements into another crystal's structure, and relaxing or resizing it with learned potentials"}, "ground_state": {"method": "r²SCAN", "program": "dft", "energy_above_hull_meV_per_atom": 0}, "notes_on_the_results": {"notes": ["By their coarse meshes of k-points, the list's energies can be several meV off.", "The polarisation is averaged over about 0.1 eV, and is negative since it favours the minority spin.", "The magnetic order is undecided, since the lowest states are too close to rank with confidence. One of them has a net moment of 1.2 μB per formula unit, and the values are for another. Spins are opposed in all of the V1–V2 pairs at 2.45 Å and in all of the V3–V3 pairs at 2.89 Å. The pairs that N bridges at over 140° are V–N–V at 4.11 Å (180°), all opposed.", "This is the lowest state found from 72 collinear starts. The list's distances and energies, per V, are from rougher runs with fewer k-points, on the structure relaxed from parallel spins. With the two compared states relaxed and with the full k-points, this state lies 8.4 meV per V below the state that parallel spins led to. Some spins of a parallel start turned over by themselves, so there is no relaxed parallel state to compare with. The list leaves out further states, from −3.4 up.", "In its magnetic order, a distortion shifts atoms by up to 0.02 Å, which is averaged out in the structure that is given."]}}